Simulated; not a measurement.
{"material": "P4₂/m PdS(101) on F-43m HfPdSn(110)", "family": "junctions of semiconductors and insulators", "design": {"substrate": "HfPdSn", "film": "PdS", "fit": 1}, "method": "One abrupt interface between two stoichiometric slabs in vacuum, at 0 K, with the film strained to the substrate. Indices are on the axes of each space group's standard setting. Each crystal was relaxed beforehand in r²SCAN+rVV10 in VASP. The learned potential PET-MAD ranked its faces and endings, and with D3 chose the arrangement, and but for magnetic metals and some other magnets set the film's thinning and inner displacements and each slab's far face, which DFT holds as they are. r²SCAN+rVV10 in our DFT code (PAW, 480 eV, dipole correction) relaxed up to 6 Å on each side of the interface, and the same atoms of each slab alone, for up to three pairs of endings. The values are those of the pair with the highest work of separation less the cost of its two cuts, which is the potential's less what the bare slabs gain in DFT. Band edges are those of the unstrained bulk crystals in HSE06, plus any spin–orbit shift from r²SCAN in VASP, lined up by the atoms' potentials in each slab's middle, and followed to the interface along any field there.", "check_against_measurements": {"summary": "The valence offsets were compared with published measurements on 103 pairs, whatever face was measured, and the conduction offsets on 40, many of them derived from measured gaps. They were 0.91 and 0.93 eV off (root mean square). Half of the valence offsets were within 0.38 eV, but 19 missed by over 1 eV, and the worst by 3.9 eV. Sorted afterwards, those with a face that is said to be made neutral by a partly filled plane, or with a warning of a field, did no better than predicting no change, and those with a gap of over 6 eV were about 1.2 eV off. The work and the dipole are unchecked. About a fifth of the library was added after this comparison: most of its magnets, ordered alloys and semimetals, every crystal of over 24 atoms, and those with Pr, Nd or a noble gas.", "properties": {"valence offset": {"bar": "missed, with a mean error in a change of 0.92 eV, against a bar of 0.35 and 1.76 for predicting no change", "least_change_taken_as_resolved": "0.95 eV"}, "conduction offset": {"bar": "missed, with a mean error in a change of 0.70 eV, against a bar of 0.35 and 1.42 for predicting no change", "least_change_taken_as_resolved": "0.95 eV"}}}, "known_limit": "Our DFT code often warns that a k-mesh, which is shifted off Γ, lacks the crystal's symmetry. For 107 bulk crystals with that warning, the HSE06 gaps were within 0.1 eV of VASP's. Its effect on the slabs is untested.", "warnings": ["Nothing tests how far the two crystals would react in time, or whether this interface could be grown. Other faces, endings or oxygen contents can give very different values."], "caution": "Some of these results are doubtful; see the notes after them.", "substrate": {"formula": "HfPdSn", "space_group": "F-43m", "lattice_lengths_A": [6.301, 6.301, 6.301], "face": "(110)", "cells_in_the_ending": 1, "outer_planes_before_relaxing": "HfPdSn, HfPdSn at 2.2 Å", "on_the_relaxed_bare_face": "each element's outermost atom lies at a depth of 0.0 Å for Sn, 0.3 Å for Pd and 0.3 Å for Hf", "hse06_gap_eV": 0.58, "r2scan_rvv10_gap_without_spin_orbit_coupling_eV": 0.48, "spin_orbit_coupling_included": true, "bare_ionisation_energy_eV": 4.67, "bare_electron_affinity_eV": 4.09}, "film": {"formula": "PdS", "space_group": "P4_2/m", "lattice_lengths_A": [6.448, 6.448, 6.615], "face": "(101)", "cells_in_the_ending": 1, "outer_planes_before_relaxing": "PdS₂, Pd₂ at 1.0 Å, Pd₂S₂ at 2.1 Å, S₂ at 2.3 Å (the cut goes through a plane of Pd₂S₂, and leaves it partly filled, with PdS₂)", "on_the_relaxed_bare_face": "each element's outermost atom lies at a depth of 0.0 Å for S and 0.1 Å for Pd", "note": "The lattice lengths are the unstrained crystal's, and the bare levels the strained film's.", "hse06_gap_eV": 0.88, "r2scan_rvv10_gap_without_spin_orbit_coupling_eV": 0.17, "spin_orbit_coupling_included": true, "bare_ionisation_energy_eV": 6.28, "bare_electron_affinity_eV": 5.4}, "fit": "1 cell of PdS(101) on 2 of HfPdSn(110), with [010] along [001], in 56.1 Å² and 140 atoms; the film is strained by −2.3% and −3.5% in the plane and +3.7% along its normal", "values": {"valence_offset_eV": -0.72, "conduction_offset_eV": -0.42, "work_of_separation_J_per_m2": 2.92, "shortest_distance_across_A": 2.43, "interface_dipole_eV": 0.88, "alignment": "staggered (type II), with the lower conduction edge in PdS and the higher valence edge in HfPdSn"}, "standard_errors": {"valence_offset_eV": 0.2, "conduction_offset_eV": 0.2, "interface_dipole_eV": 0.2}, "definitions": {"valence_offset_eV": "The film's valence edge less the substrate's.", "conduction_offset_eV": "The film's conduction edge less the substrate's.", "work_of_separation_J_per_m2": "The energy to part the interface into two relaxed slabs, with the film still strained.", "shortest_distance_across_A": "The shortest distance between an atom of the substrate and one of the film.", "interface_dipole_eV": "How far joining raises the film's levels against the substrate's, from where a common vacuum level puts them.", "standard_errors": "Rough allowances for tied endings, a field in a slab, charge in r²SCAN's bands or a semimetal's gap on the k-mesh. They aren't statistical, and leave out the method's own error."}, "search": ["the learned potential PET-MAD, with D3's dispersion, relaxed 32 placings of 2 pairs of endings, and has a work of separation of 3.06 J/m² for this one", "HfPdSn ends, before relaxing and in one cell of its face, in HfPdSn, HfPdSn at 2.2 Å", "PdS ends, before relaxing and in one cell of its face, in PdS₂, Pd₂ at 1.0 Å, Pd₂S₂ at 2.1 Å, S₂ at 2.3 Å (the cut goes through a plane of Pd₂S₂, and leaves it partly filled, with PdS₂)"], "other_endings": ["in the same DFT with PdS ending in PdS, S at 0.3 Å, Pd₂ at 1.3 Å, PdS₂ at 2.2 Å (the cut goes through a plane of Pd₂S₂, and leaves it partly filled, with PdS), which ranks 0.34 J/m² behind: valence offset −0.68 eV, conduction offset −0.38 eV, dipole +1.56 eV and work of separation 2.56 J/m², with a bare ionisation energy of 6.91 eV for PdS and S–Pd nearest across (its joined cell's furthest atom, of Pd, moved 2.22 Å; less sure, for charge in r²SCAN's own bands, states deep in a bare slab's gap, a rearranged joined cell and the start of a reaction or of mixing)"], "bonding": "shortest distance across 2.43 Å (S–Pd, the film's atom first); contacts within 1.17 times their covalent radii and 0.7 Å of both atoms' shortest: S–Pd 3.6 per nm² at 2.43–2.54 Å, S–Hf 8.9 per nm² at 2.53–3.14 Å, Pd–Sn 3.6 per nm² at 2.53–2.69 Å, Pd–Pd 3.6 per nm² at 2.78–2.92 Å, Pd–Hf 5.3 per nm² at 2.88–3.02 Å", "structure": {"cell_A": [[0.0, 6.301, 0.0], [-8.911, 0.0, 0.0], [0.0, 0.0, 60.48]], "symbols": "Hf Pd Sn Hf Pd Sn Hf Pd Sn Hf Pd Sn Hf Pd Sn Hf Pd Sn Hf Pd Sn Hf Pd Sn Hf Pd Sn Hf Pd Sn Hf Pd Sn Hf Pd Sn Hf Pd Sn Hf Pd Sn Hf Pd Sn Hf Pd Sn Hf Pd Sn Hf Pd Sn Hf Pd Sn Hf Pd Sn Pd S S Pd Pd S S Pd Pd S S Pd Pd S S Pd Pd S S Pd Pd S S Pd Pd S S Pd Pd S S Pd Pd S S Pd Pd S S Pd Pd S S Pd Pd S S Pd Pd S S Pd Pd S S Pd Pd S S Pd Pd S S Pd Pd S S Pd Pd S S Pd Pd S S Pd Pd S S Pd", "substrate_atoms": 60, "positions_from_the_learned_potential_A": [[-2.22, 3.12, 8.07], [-8.91, 1.55, 8.04], [-2.23, 6.2, 7.76], [-4.45, 0.0, 10.14], [-2.23, 4.73, 10.21], [-4.46, 3.16, 10.19], [-2.23, 3.15, 12.42], [-4.46, 1.58, 12.42], [-2.23, 0.0, 12.42], [-0.0, 0.0, 14.64], [-2.23, 4.73, 14.64], [-4.46, 3.15, 14.64], [-2.23, 3.15, 16.87], [-4.46, 1.58, 16.87], [-2.23, 0.0, 16.87], [-4.46, 0.0, 19.1], [-2.23, 4.73, 19.1], [-0.0, 3.15, 19.1], [-2.23, 3.15, 21.33], [-0.0, 1.58, 21.33], [-2.23, 0.0, 21.33], [-4.46, 0.02, 23.57], [-2.24, 4.72, 23.54], [-4.46, 3.14, 23.57], [-2.2, 3.16, 25.78], [-4.46, 1.58, 25.85], [-2.26, 0.03, 25.72], [-4.62, 0.28, 28.49], [-2.2, 4.81, 27.88], [-4.38, 3.42, 27.83], [-6.68, 3.12, 8.07], [-4.45, 1.55, 8.04], [-6.68, 6.2, 7.76], [-8.91, 0.0, 10.14], [-6.68, 4.73, 10.21], [-0.0, 3.16, 10.19], [-6.68, 3.15, 12.42], [0.0, 1.58, 12.42], [-6.68, 0.0, 12.42], [-4.46, 0.0, 14.64], [-6.68, 4.73, 14.64], [0.0, 3.15, 14.64], [-6.68, 3.15, 16.87], [0.0, 1.58, 16.87], [-6.68, 0.0, 16.87], [0.0, 0.0, 19.1], [-6.68, 4.73, 19.1], [-4.46, 3.15, 19.1], [-6.68, 3.15, 21.33], [-4.46, 1.58, 21.33], [-6.68, 0.0, 21.33], [-0.0, 0.0, 23.56], [-6.68, 4.73, 23.54], [-0.0, 3.16, 23.54], [-6.7, 3.12, 25.74], [-0.01, 1.59, 25.78], [-6.67, 0.02, 25.76], [-0.05, 0.13, 28.05], [-6.7, 4.68, 27.82], [-0.01, 3.26, 28.03], [-8.08, 3.4, 52.63], [-5.79, 3.71, 52.72], [-1.39, 3.05, 52.65], [-5.07, 1.87, 51.54], [-2.56, 4.77, 51.59], [-8.64, 0.42, 50.99], [-4.21, 6.17, 50.76], [-6.14, 4.92, 50.71], [-1.65, 1.7, 50.73], [-8.0, 3.63, 50.41], [-3.5, 3.02, 50.41], [-0.6, 5.1, 49.49], [-7.32, 1.65, 49.46], [-1.83, 0.59, 48.67], [-6.37, 5.99, 48.65], [-4.09, 0.08, 48.42], [-3.84, 3.35, 48.1], [-1.56, 3.73, 47.86], [-6.1, 2.86, 47.87], [-0.65, 1.74, 47.03], [-7.31, 4.66, 47.01], [-4.36, 0.44, 46.11], [-8.79, 6.12, 45.98], [-1.81, 4.86, 45.87], [-6.26, 1.71, 45.86], [-3.73, 3.6, 45.74], [-8.17, 2.98, 45.61], [-5.21, 5.06, 44.72], [-2.96, 1.67, 44.7], [-6.41, 0.56, 43.85], [-2.03, 6.0, 43.86], [-8.66, 0.08, 43.63], [-8.43, 3.33, 43.31], [-6.15, 3.71, 43.08], [-1.77, 2.86, 43.09], [-5.22, 1.74, 42.24], [-2.97, 4.66, 42.22], [-0.02, 0.44, 41.33], [-4.45, 6.12, 41.2], [-6.38, 4.86, 41.08], [-1.92, 1.71, 41.07], [-8.3, 3.6, 40.96], [-3.83, 2.98, 40.83], [-0.87, 5.06, 39.93], [-7.53, 1.67, 39.91], [-2.07, 0.56, 39.06], [-6.6, 6.0, 39.07], [-4.32, 0.08, 38.84], [-4.09, 3.33, 38.52], [-1.81, 3.71, 38.29], [-6.34, 2.86, 38.3], [-0.88, 1.74, 37.46], [-7.54, 4.66, 37.43], [-4.59, 0.44, 36.54], [-0.11, 6.12, 36.41], [-2.04, 4.86, 36.29], [-6.49, 1.71, 36.29], [-3.96, 3.6, 36.17], [-8.4, 2.98, 36.04], [-5.44, 5.06, 35.15], [-3.19, 1.67, 35.12], [-6.63, 0.56, 34.26], [-2.29, 6.0, 34.29], [-0.0, 0.09, 34.11], [-8.66, 3.39, 33.74], [-6.35, 3.74, 33.45], [-2.02, 2.86, 33.49], [-5.41, 1.75, 32.63], [-3.23, 4.67, 32.62], [-0.25, 0.47, 31.89], [-4.61, 6.15, 31.46], [-6.61, 4.98, 31.43], [-2.13, 1.66, 31.47], [-8.61, 3.82, 31.44], [-4.0, 2.96, 31.23], [-1.26, 5.21, 30.5], [-8.26, 1.91, 30.24], [-2.25, 0.67, 29.23], [-6.92, 0.07, 29.54], [-5.74, 2.66, 29.81]], "relaxed_positions_A": [[-2.22, 3.12, 8.07], [-8.91, 1.55, 8.04], [-2.23, 6.2, 7.76], [-4.45, 0.0, 10.14], [-2.23, 4.73, 10.21], [-4.46, 3.16, 10.19], [-2.23, 3.15, 12.42], [-4.46, 1.58, 12.42], [-2.23, 0.0, 12.42], [0.0, 0.0, 14.64], [-2.23, 4.73, 14.64], [-4.46, 3.15, 14.64], [-2.23, 3.15, 16.87], [-4.46, 1.58, 16.87], [-2.23, 0.0, 16.87], [-4.46, 0.0, 19.1], [-2.23, 4.73, 19.1], [0.0, 3.15, 19.1], [-2.23, 3.15, 21.33], [0.0, 1.58, 21.33], [-2.23, 0.0, 21.33], [-4.45, 0.02, 23.57], [-2.23, 4.73, 23.54], [-4.45, 3.15, 23.56], [-2.2, 3.17, 25.8], [-4.45, 1.6, 25.84], [-2.25, 0.04, 25.74], [-4.6, 0.29, 28.41], [-2.2, 4.83, 27.91], [-4.37, 3.47, 27.81], [-6.68, 3.12, 8.07], [-4.45, 1.55, 8.04], [-6.68, 6.2, 7.76], [-8.91, 0.0, 10.14], [-6.68, 4.73, 10.21], [0.0, 3.16, 10.19], [-6.68, 3.15, 12.42], [0.0, 1.58, 12.42], [-6.68, 0.0, 12.42], [-4.46, 0.0, 14.64], [-6.68, 4.73, 14.64], [0.0, 3.15, 14.64], [-6.68, 3.15, 16.87], [0.0, 1.58, 16.87], [-6.68, 0.0, 16.87], [0.0, 0.0, 19.1], [-6.68, 4.73, 19.1], [-4.46, 3.15, 19.1], [-6.68, 3.15, 21.33], [-4.46, 1.58, 21.33], [-6.68, 0.0, 21.33], [0.0, 0.01, 23.56], [-6.68, 4.73, 23.55], [-0.0, 3.16, 23.55], [-6.7, 3.13, 25.76], [-0.0, 1.59, 25.79], [-6.66, 0.02, 25.76], [-0.03, 0.12, 28.05], [-6.7, 4.69, 27.84], [-0.01, 3.31, 28.01], [-8.13, 3.38, 52.65], [-5.84, 3.69, 52.75], [-1.44, 3.02, 52.67], [-5.12, 1.85, 51.57], [-2.61, 4.74, 51.62], [-8.69, 0.39, 51.02], [-4.26, 6.15, 50.78], [-6.18, 4.89, 50.73], [-1.69, 1.67, 50.76], [-8.05, 3.6, 50.43], [-3.54, 3.0, 50.43], [-0.65, 5.08, 49.51], [-7.36, 1.62, 49.49], [-1.88, 0.56, 48.7], [-6.42, 5.96, 48.67], [-4.13, 0.05, 48.44], [-3.89, 3.32, 48.13], [-1.6, 3.7, 47.89], [-6.15, 2.83, 47.89], [-0.7, 1.72, 47.06], [-7.36, 4.63, 47.03], [-4.41, 0.41, 46.14], [-8.84, 6.09, 46.01], [-1.86, 4.83, 45.89], [-6.31, 1.68, 45.89], [-3.78, 3.57, 45.77], [-8.21, 2.95, 45.64], [-5.25, 5.03, 44.75], [-3.01, 1.64, 44.72], [-6.46, 0.53, 43.87], [-2.08, 5.98, 43.88], [-8.71, 0.06, 43.66], [-8.48, 3.3, 43.34], [-6.2, 3.68, 43.11], [-1.82, 2.83, 43.12], [-5.27, 1.72, 42.27], [-3.02, 4.63, 42.25], [-0.07, 0.41, 41.35], [-4.5, 6.09, 41.22], [-6.43, 4.83, 41.1], [-1.97, 1.68, 41.1], [-8.35, 3.57, 40.98], [-3.87, 2.95, 40.85], [-0.91, 5.03, 39.96], [-7.58, 1.64, 39.93], [-2.11, 0.53, 39.09], [-6.65, 5.98, 39.1], [-4.37, 0.06, 38.87], [-4.14, 3.3, 38.55], [-1.86, 3.68, 38.32], [-6.39, 2.83, 38.33], [-0.93, 1.72, 37.48], [-7.59, 4.63, 37.46], [-4.64, 0.41, 36.56], [-0.16, 6.09, 36.43], [-2.08, 4.83, 36.32], [-6.54, 1.68, 36.31], [-4.01, 3.57, 36.19], [-8.44, 2.95, 36.06], [-5.48, 5.03, 35.17], [-3.24, 1.64, 35.15], [-6.67, 0.54, 34.28], [-2.34, 5.97, 34.3], [-0.05, 0.06, 34.13], [-8.69, 3.36, 33.76], [-6.38, 3.72, 33.46], [-2.04, 2.83, 33.52], [-5.39, 1.72, 32.7], [-3.25, 4.62, 32.63], [-0.22, 0.42, 31.91], [-4.61, 6.13, 31.52], [-6.61, 4.97, 31.46], [-2.1, 1.66, 31.45], [-8.62, 3.79, 31.45], [-4.03, 2.9, 31.24], [-1.25, 5.18, 30.5], [-8.26, 1.9, 30.21], [-2.24, 0.69, 29.24], [-6.87, 0.09, 29.56], [-5.78, 2.71, 29.78]], "largest_force_eV_per_A": 0.025}, "notes_on_the_results": {"warnings": ["Alone, the slab of HfPdSn has states deep in its gap, as a face that isn't fully reconstructed does. Its bare levels, the dipole and the work may therefore be far from a real surface's, and so may the line-up where the crystals hardly bond.", "PdS's bare levels, and so the dipole, are those of its partly filled plane, and may be far from a real surface's. So may the line-up, where the crystals hardly bond.", "In r²SCAN's narrower gaps the two crystals' bands overlap, so charge that passes between them may make the offsets too small.", "The joined cell has rearranged, moving an atom of Pd in PdS by 2.9 Å, and another search could end elsewhere."]}, "run_times": ["structure search with the learned potential PET-MAD and D3 (140 atoms): 520 s on 16 vCPUs (AMD EPYC).", "r²SCAN+rVV10 potentials and edges of a bulk crystal in our DFT code, 2 runs (3 to 16 atoms): 8 to 12 s each on 16 vCPUs (Intel Xeon).", "HSE06 band edges of a bulk crystal in our DFT code, 2 runs (3 to 16 atoms): 8 to 10 s each on 16 vCPUs (AMD EPYC).", "r²SCAN+rVV10 relaxation of a slab in our DFT code, 5 runs (60 to 140 atoms): 114 to 1,032 s each on 16 vCPUs (AMD EPYC).", "r²SCAN+rVV10 single point of a slab in our DFT code, 5 runs (60 to 140 atoms): 76 to 607 s each on 16 vCPUs (AMD EPYC, Intel Xeon)."]}